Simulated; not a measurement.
{"formula": "BaRhF5", "space_group": "P2_12_12_1", "property": "orbital make-up of the electronic states", "method": {"name": "r²SCAN, with Löwdin's projections of the states", "program": "our DFT code", "known_error": "In our tests on 61 crystals, our DFT code and VASP agreed within 0.05 eV on a centre and 1 point on a share nine times in ten, but another choice of orbitals often changes a share by 10 to 60% of itself, and typically moves a centre by 0.1 eV, or by 0.3 for an early metal's d and 0.7 for a metal's p."}, "notes": ["Our DFT code projects the states on free atoms' orbitals, made orthogonal by Löwdin's method, and our own script averages over energy, so counts and shares are approximate.", "A shell's centre is the mean energy of the middle 80% of its filled states, over all its element's atoms, and its marks are the means around their 10% and 90% points. Its count includes its share of the bonds, so a formally empty shell has one too.", "What a shell has below the lowest energy that is counted, as in the 2s bands of N, O and F, is left out, so its count can be short.", "Energies are from the valence-band top, and states are counted down to −12 eV, or −17 for Ba 5p. A shell may have gaps between its marks, so its centre is a mean and needn't be a level. Weight in a distant band can pull a mark far out, and the centre too.", "The shares of the highest filled and the lowest empty state are means over any states that are degenerate with them. Those within 0.3 eV can differ, since a flatter band nearby can outweigh that state.", "The rest of the states lies in shells that aren't named, such as most elements' outer s, or in no orbital, as between the atoms. Most metals' empty p shells aren't projected on, so their neighbours' counts and shares take in part of that weight.", "The empty d shell of Ba is projected on for the shares, and not for the counts.", "The d shell of Ba is wide enough to take in part of the neighbours' states, so its weight in the filled states can be too high.", "These states are calculated without spin–orbit coupling, which would split Ba 5p.", "The remaining notes are on the crystal's structure and ground state.", "In our tests on compounds of Rh, Ir, Pd, Pt or Au with oxygen or a halogen, the gap in r²SCAN was typically 30 to 50% narrower than HSE06's, which may itself be too wide."], "structure": {"cell": {"a": 4.896, "b": 5.75, "c": 14.093}, "sites": [["Ba", "4a", 0.224, 0.1652, 0.1579], ["Rh", "4a", 0.1703, 0.1502, 0.4161], ["F", "4a", 0.003, 0.3893, 0.5011], ["F", "4a", 0.0197, 0.8918, 0.4906], ["F", "4a", 0.1476, 0.6632, 0.1672], ["F", "4a", 0.1871, 0.0811, 0.8262], ["F", "4a", 0.1964, 0.5934, 0.8333]], "relaxed_in": "r²SCAN", "starting_structure": "a guess, made by putting other elements into another crystal's structure, and relaxing or resizing it with learned potentials"}, "values": {"filled_shells": {"Ba 5p": {"electrons_per_atom": 6.0, "centre_eV": -10.95, "lower_mark_eV": -11.1, "upper_mark_eV": -9.9}, "Rh 4d": {"electrons_per_atom": 7.1, "centre_eV": -1.93, "lower_mark_eV": -6.1, "upper_mark_eV": -0.1}, "F 2p": {"electrons_per_atom": 5.6, "centre_eV": -4.23, "lower_mark_eV": -6.1, "upper_mark_eV": -2.6}}, "shares_within_0.3_eV_of_the_valence_band_top_percent": {"Rh 4d": 73, "F 2p": 25, "Ba 5d": 1, "the rest": 1}, "shares_within_0.3_eV_of_the_conduction_band_bottom_percent": {"Rh 4d": 68, "F 2p": 25, "Ba 5d": 1, "the rest": 6}, "shares_of_the_highest_filled_state_percent": {"Rh 4d": 72, "F 2p": 26, "the rest": 1}, "shares_of_the_lowest_empty_state_percent": {"Rh 4d": 69, "F 2p": 23, "Ba 5d": 2, "the rest": 6}}, "ground_state": {"method": "r²SCAN", "program": "our DFT code", "energy_above_hull_meV_per_atom": 0, "magnetic_order": "none"}, "notes_on_the_results": {"notes": ["The highest energy at which Ba 5p holds most of the states is −10.72 eV, and the next band begins 3.75 eV above that."]}, "run_times": {"this_property": ["Our DFT code, r²SCAN single point with density of states, 2 runs (28 atoms, 75 k-points, 480-point k-mesh for the density of states): 1.8 to 2.2 min each on 16 vCPUs (AMD EPYC).", "Of these, the runs added for the analysis of the shells (methods run: r²SCAN) used 29 vCPU-minutes.", "Of these, the runs added for the analysis of the band edges (methods run: r²SCAN) used 36 vCPU-minutes.", "A calculation may also rest on runs that weren't added for it."]}}